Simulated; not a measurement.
{"property": "how strain changes a hop's barrier", "host": "3C-SiC", "formula": "SiC", "defect": "B on a site of Si paired with a vacancy of Si", "symbol": "B_Si–v_Si", "charges": [0], "method": "Plane-wave PAW DFT, as the runs below name it.", "no_result": "The saddle search stopped at step 7 on a point that it couldn't confirm as either a saddle or a minimum.", "run_times": ["r²SCAN relaxation and search for lower states of the perfect supercell, in the DFT code (256 atoms): 128 s on 8 vCPUs (AMD EPYC).", "r²SCAN relaxation and search for lower states, in the DFT code (255 atoms): 766 s on 8 vCPUs (Intel Xeon).", "r²SCAN relaxations and searches for lower states under strain of the perfect supercell, in the DFT code, 5 runs (256 atoms): 185 to 572 s each on 8 vCPUs (AMD EPYC).", "r²SCAN relaxations and searches for lower states under strain, in the DFT code (255 atoms): 1,917 s on 8 vCPUs (Intel Xeon).", "r²SCAN saddle search and search for lower states, in the DFT code, 2 runs: 1,277 to 2,310 s each on 8 vCPUs (Intel Xeon)."]}